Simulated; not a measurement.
{"series": "Defects on a site of Se in zinc-blende ZnSe, at the charge -1", "what_changes": "the guest", "about": "These values are gathered from the members' own records, and the series may have further members that aren't given here. A pair of members is compared in the methods that have both. The methods disagree on it if two put it in opposite orders, each by more than any stated margin, and it's otherwise too close to tell if one is within that margin. Signs are counted likewise. A percentage is null where the mean size is within the margin. Agreement between methods doesn't show that they're right.", "quantities": [{"quantity": "the relaxation volume with the Fermi level tied to the valence band's edge, in Å³", "methods_and_checks": ["Plane-wave PAW DFT, from supercells' stresses, with each method on its own lattice. Against measurements, and as a share of their mean size, HSE06 missed the volumes of 12 dopants in Si, Ge, GaAs and diamond by 20% on average, the pressure shifts of 16 levels in Si, Ge, GaAs and InP by 19%, and the traceless dipoles of 6 defects in Si and diamond by 26%, with every clear sign right. Most of those levels' shifts are largely the band's own. No other host was checked, and so no oxide or nitride."], "members": [{"member": "As on a site of Se", "HSE06": 0.6, "DD-r²SCAN": 0.2, "r²SCAN": -0.1}, {"member": "N on a site of Se", "HSE06": -30.0, "DD-r²SCAN": -29.2, "r²SCAN": -29.4}, {"member": "P on a site of Se", "HSE06": -4.9, "DD-r²SCAN": -5.0, "r²SCAN": -5.6, "HSEsol": -5.0}], "agreement": {"margin": 0.7, "all methods": {"on_each_member's_sign": {"agree": 2, "disagree": 0, "too_close_to_tell": 1}, "on_each_pair's_order": {"agree": 3, "disagree": 0}}, "DD-r²SCAN against HSE06": {"on_each_member's_sign": {"agree": 2, "disagree": 0, "too_close_to_tell": 1}, "on_each_pair's_order": {"agree": 3, "disagree": 0}, "mean_difference": 0.1, "mean_absolute_difference_as_percent_of_the_mean_size": 3.7, "mean_absolute_difference_in_changes_between_members_as_percent_of_their_mean_size": 3.9}, "r²SCAN against HSE06": {"on_each_member's_sign": {"agree": 2, "disagree": 0, "too_close_to_tell": 1}, "on_each_pair's_order": {"agree": 3, "disagree": 0}, "mean_difference": -0.267, "mean_absolute_difference_as_percent_of_the_mean_size": 5.6, "mean_absolute_difference_in_changes_between_members_as_percent_of_their_mean_size": 4.2}}}]}